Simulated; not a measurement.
{"formula": "Y3Rh4Si4", "space_group": "Immm", "property": "Bader charges", "method": {"name": "r²SCAN, with Bader's analysis of the density", "program": "our DFT code", "known_error": "In our tests on over 100 crystals, our DFT code's and VASP's mean charges of an element differed by 0.01 e in the median, and by about 0.3 e at most, in perchlorates, where our DFT code's match a calculation with all the electrons."}, "notes": ["Sites are numbered by element in the order of the structure's list, and are given only where an element's atoms differ by 0.05 e or more.", "A Bader charge is not an oxidation state: in a salt it's usually smaller, and in an alloy it also counts how the atoms share the space.", "Our own script averages the atoms' charges, and gives any maximum of the density on a bond between two like atoms of a non-metal or metalloid to those atoms.", "Electrons between the atoms, as in an electride, count as an atom's unless the density has a maximum there."], "values": {"mean_charges_e": {"Y": 1.79, "Rh": -1.35, "Si": 0.01}, "charges_of_unlike_sites_e": {"Rh1": -1.1, "Rh2": -1.6, "Si1": -0.47, "Si2": 0.48}, "mean_basin_volumes_Å3": {"Y": 14.9, "Rh": 21.8, "Si": 16.3}}, "structure": {"cell": {"a": 4.014, "b": 4.07, "c": 24.139}, "sites": [["Y", "2a", 0, 0, 0], ["Y", "4j", 0.5, 0, 0.3557], ["Rh", "4i", 0, 0, 0.2497], ["Rh", "4j", 0.5, 0, 0.0988], ["Si", "4i", 0, 0, 0.4513], ["Si", "4j", 0.5, 0, 0.1972]], "relaxed_in": "r²SCAN", "starting_structure": "a guess, made by putting other elements into another crystal's structure, and relaxing or resizing it with learned potentials"}, "ground_state": {"method": "r²SCAN", "program": "our DFT code", "energy_above_hull_meV_per_atom": 20, "magnetic_order": "none"}, "run_times": {"this_property": ["Our DFT code, r²SCAN single point with Bader charges (11 atoms, 560 k-points): 23 s on 16 vCPUs (AMD EPYC)."]}}